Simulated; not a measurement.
{"formula": "CrCmS3", "space_group": "Pnma", "property": "orbital make-up of the electronic states", "method": {"name": "r²SCAN, with Löwdin's projections of the states", "program": "our DFT code", "known_error": "In our tests on 61 crystals, our DFT code and VASP agreed within 0.05 eV on a centre and 1 point on a share nine times in ten, but another choice of orbitals often changes a share by 10 to 60% of itself, and typically moves a centre by 0.1 eV, or by 0.3 for an early metal's d and 0.7 for a metal's p."}, "notes": ["Our DFT code projects the states on free atoms' orbitals, made orthogonal by Löwdin's method, and our own script averages over energy, so counts and shares are approximate.", "A shell's centre is the mean energy of the middle 80% of its filled states, over all its element's atoms, and its marks are the means around their 10% and 90% points. Its count includes its share of the bonds, so a formally empty shell has one too.", "In reality the 5f states of Cm are much changed by spin–orbit coupling and by correlation, which are left out, so their figures are only a rough guide.", "The shares of the highest filled and the lowest empty state are means over any states that are degenerate with them. Those within 0.3 eV can differ, since a flatter band nearby can outweigh that state.", "The rest of the states lies in shells that aren't named, such as most elements' outer s, or in no orbital, as between the atoms. Most metals' empty p shells aren't projected on, so their neighbours' counts and shares take in part of that weight.", "The d shell of Cm is wide enough to take in part of the neighbours' states, so its weight in the filled states can be too high.", "The remaining notes are on the crystal's structure and ground state.", "Nearly all the compounds of Cm from which the hull is built are copies of like elements' compounds, so a missing competing phase is likelier than usual.", "r²SCAN can choose the wrong magnetic order, or give one to a crystal that really has none."], "caution": "The crystal's structure or ground state is in some doubt; see the notes after the results.", "values": {"filled_shells": {"Cr 3d": {"electrons_per_atom": 4.7, "centre_eV": -2.55, "lower_mark_eV": -5.7, "upper_mark_eV": -1.1}, "Cm 6d": {"electrons_per_atom": 1.9, "centre_eV": null, "lower_mark_eV": null, "upper_mark_eV": -1.8}, "Cm 5f": {"electrons_per_atom": 7.1, "centre_eV": -3.33, "lower_mark_eV": -3.8, "upper_mark_eV": -2.6}, "S 3p": {"electrons_per_atom": 4.6, "centre_eV": -3.28, "lower_mark_eV": -5.3, "upper_mark_eV": -1.2}}, "shares_within_0.3_eV_of_the_valence_band_top_percent": {"S 3p": 86, "Cr 3d": 6, "Cm 5f": 3, "Cm 6d": 2, "the rest": 4}, "shares_within_0.3_eV_of_the_conduction_band_bottom_percent": {"Cm 6d": 39, "Cr 3d": 33, "S 3p": 12, "Cm 5f": 6, "the rest": 10}, "shares_of_the_highest_filled_state_percent": {"S 3p": 91, "Cm 6d": 3, "Cm 5f": 2, "Cr 3d": 1, "the rest": 4}, "shares_of_the_lowest_empty_state_percent": {"Cm 6d": 44, "Cr 3d": 33, "S 3p": 9, "Cm 5f": 2, "the rest": 12}}, "structure": {"cell": {"a": 7.694, "b": 3.743, "c": 13.008}, "sites": [["Cr", "4c", 0.1555, 0.25, 0.0514], ["Cm", "4c", 0.408, 0.25, 0.8285], ["S", "4c", 0.0164, 0.25, 0.889], ["S", "4c", 0.1614, 0.25, 0.494], ["S", "4c", 0.3074, 0.25, 0.2106]], "relaxed_in": "r²SCAN", "starting_structure": "a guess, made by putting other elements into another crystal's structure, with its cell estimated from like compounds, by learned potentials and a fit to DFT's volumes"}, "ground_state": {"method": "r²SCAN", "program": "our DFT code", "energy_above_hull_meV_per_atom": 0, "magnetic_order": "antiferromagnetic"}, "notes_on_the_results": {"notes": ["Part of Cm 6d lies far down, among the s bands, which pull its lower mark down to −12.9 eV, and can pull its centre too, which comes out at −5.05 eV, so neither is given as a value.", "Energies are from the valence-band top, and states are counted down to −12 eV, or −17 for Cr 3d, Cm 6d and S 3p. A shell may have gaps between its marks, so its centre is a mean and needn't be a level. Weight in a distant band can pull a mark far out, and the centre too.", "The remaining notes are on the crystal's structure and ground state.", "Without a U, the gap in r²SCAN of a compound with moments on an open d shell can be several times too narrow."]}, "run_times": {"this_property": ["Our DFT code, r²SCAN single point with density of states (20 atoms, 96 k-points, 600-point k-mesh for the density of states, spin-polarised): 6.5 min on 16 vCPUs (Intel Xeon)."]}}